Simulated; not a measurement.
{"formula": "AcSbF8", "space_group": "P2_1/m", "property": "Bader charges", "method": {"name": "r²SCAN, with Bader's analysis of the density", "program": "our DFT code", "known_error": "In our tests on over 100 crystals, our DFT code's and VASP's mean charges of an element differed by 0.01 e in the median, and by about 0.3 e at most, in perchlorates, where our DFT code's match a calculation with all the electrons."}, "notes": ["Sites are numbered by element in the order of the structure's list, and are given only where an element's atoms differ by 0.05 e or more.", "A Bader charge is not an oxidation state: in a salt it's usually smaller, and in an alloy it also counts how the atoms share the space.", "Our own script averages the atoms' charges, and gives any maximum of the density on a bond between two like atoms of a non-metal or metalloid to those atoms.", "The values leave out spin–orbit coupling.", "The remaining notes are on the crystal's structure and ground state.", "The gap of a halide in r²SCAN is typically 25 to 35% too narrow, by our tests."], "values": {"mean_charges_e": {"Ac": 2.52, "Sb": 3.42, "F": -0.74}, "charges_of_unlike_sites_e": {"F1": -0.67, "F2": -0.72, "F3": -0.74, "F4": -0.73, "F5": -0.81, "F6": -0.72}, "mean_basin_volumes_Å3": {"Ac": 21.1, "Sb": 8.2, "F": 16.0}}, "structure": {"cell": {"a": 6.494, "b": 7.019, "c": 7.487, "beta": 105.45}, "sites": [["Ac", "2e", 0.0856, 0.25, 0.4087], ["Sb", "2e", 0.6937, 0.25, 0.8067], ["F", "2e", 0.4599, 0.25, 0.905], ["F", "2e", 0.5139, 0.25, 0.5611], ["F", "2e", 0.8813, 0.25, 0.0515], ["F", "2e", 0.9436, 0.25, 0.7192], ["F", "4f", 0.1984, 0.5232, 0.6053], ["F", "4f", 0.286, 0.0205, 0.2016]], "relaxed_in": "r²SCAN", "starting_structure": "a guess, made by putting other elements into another crystal's structure, and relaxing or resizing it with learned potentials"}, "ground_state": {"method": "r²SCAN", "program": "our DFT code", "energy_above_hull_meV_per_atom": 0, "magnetic_order": "none"}, "notes_on_the_results": {"notes": ["The basins leave out 4% of the cell, where the density is under 0.001 electrons per bohr³."]}, "run_times": {"this_property": ["Our DFT code, r²SCAN single point with Bader charges (20 atoms, 120 k-points): 22 s on 16 vCPUs (Intel Xeon)."]}}